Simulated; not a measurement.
{"material": "Aea2 Si₂CN₄(100) on P-31m Li₂ZrF₆(10-10)", "family": "junctions of semiconductors and insulators", "design": {"substrate": "Li2ZrF6", "film": "Si2CN4", "fit": 1}, "method": "One abrupt interface between two stoichiometric slabs in vacuum, at 0 K, with the film strained to the substrate. Indices are on the axes of each space group's standard setting. Each crystal was relaxed beforehand in r²SCAN+rVV10 in VASP. The learned potential PET-MAD ranked its faces and endings, and with D3 chose the arrangement, and but for magnetic metals and some other magnets set the film's thinning and inner displacements and each slab's far face, which DFT holds as they are. r²SCAN+rVV10 in our DFT code (PAW, 480 eV, dipole correction) relaxed up to 6 Å on each side of the interface, and the same atoms of each slab alone, for up to three pairs of endings. The values are those of the pair with the highest work of separation less the cost of its two cuts, which is the potential's less what the bare slabs gain in DFT. Band edges are those of the unstrained bulk crystals in HSE06, plus any spin–orbit shift from r²SCAN in VASP, lined up by the atoms' potentials in each slab's middle, and followed to the interface along any field there.", "check_against_measurements": {"summary": "The valence offsets were compared with published measurements on 103 pairs, whatever face was measured, and the conduction offsets on 40, many of them derived from measured gaps. They were 0.91 and 0.93 eV off (root mean square). Half of the valence offsets were within 0.38 eV, but 19 missed by over 1 eV, and the worst by 3.9 eV. Sorted afterwards, those with a face that is said to be made neutral by a partly filled plane, or with a warning of a field, did no better than predicting no change, and those with a gap of over 6 eV were about 1.2 eV off. The work and the dipole are unchecked. About a fifth of the library was added after this comparison: most of its magnets, ordered alloys and semimetals, every crystal of over 24 atoms, and those with Pr, Nd or a noble gas.", "properties": {"valence offset": {"bar": "missed, with a mean error in a change of 0.92 eV, against a bar of 0.35 and 1.76 for predicting no change", "least_change_taken_as_resolved": "0.95 eV"}, "conduction offset": {"bar": "missed, with a mean error in a change of 0.70 eV, against a bar of 0.35 and 1.42 for predicting no change", "least_change_taken_as_resolved": "0.95 eV"}}}, "known_limit": "Our DFT code often warns that a k-mesh, which is shifted off Γ, lacks the crystal's symmetry. For 107 bulk crystals with that warning, the HSE06 gaps were within 0.1 eV of VASP's. Its effect on the slabs is untested.", "warnings": ["Nothing tests how far the two crystals would react in time, or whether this interface could be grown. Other faces, endings or oxygen contents can give very different values."], "substrate": {"formula": "Li2ZrF6", "space_group": "P-31m", "lattice_lengths_A": [4.905, 4.905, 4.611], "face": "(10-10)", "cells_in_the_ending": 1, "outer_planes_before_relaxing": "LiF₂, ZrF₂ at 1.4 Å, LiF₂ at 2.8 Å", "on_the_relaxed_bare_face": "each element's outermost atom lies at a depth of 0.0 Å for F, 0.2 Å for Li and 1.4 Å for Zr", "hse06_gap_eV": 8.98, "r2scan_rvv10_gap_without_spin_orbit_coupling_eV": 7.45, "spin_orbit_coupling_included": true, "bare_ionisation_energy_eV": 10.41, "bare_electron_affinity_eV": 1.42}, "film": {"formula": "Si2CN4", "space_group": "Aea2", "lattice_lengths_A": [5.447, 13.937, 4.835], "face": "(100)", "cells_in_the_ending": 1, "outer_planes_before_relaxing": "SiN, CN₂ at 0.7 Å, SiN at 1.3 Å, SiN at 2.8 Å", "on_the_relaxed_bare_face": "each element's outermost atom lies at a depth of 0.0 Å for N, 0.3 Å for C and 0.4 Å for Si", "note": "The lattice lengths are the unstrained crystal's, and the bare levels the strained film's.", "hse06_gap_eV": 5.77, "r2scan_rvv10_gap_without_spin_orbit_coupling_eV": 4.9, "spin_orbit_coupling_included": false, "bare_ionisation_energy_eV": 7.73, "bare_electron_affinity_eV": 1.96}, "fit": "2 cells of Si₂CN₄(100) on 3 of Li₂ZrF₆(10-10), with [001] along [1-210], in 67.8 Å² and 233 atoms; the film is strained by +1.5% and −0.8% in the plane and +0.0% along its normal", "values": {"valence_offset_eV": 4.27, "conduction_offset_eV": 1.05, "work_of_separation_J_per_m2": 0.86, "shortest_distance_across_A": 1.72, "interface_dipole_eV": 1.58, "alignment": "staggered (type II), with the lower conduction edge in Li₂ZrF₆ and the higher valence edge in Si₂CN₄"}, "standard_errors": {}, "definitions": {"valence_offset_eV": "The film's valence edge less the substrate's.", "conduction_offset_eV": "The film's conduction edge less the substrate's.", "work_of_separation_J_per_m2": "The energy to part the interface into two relaxed slabs, with the film still strained.", "shortest_distance_across_A": "The shortest distance between an atom of the substrate and one of the film.", "interface_dipole_eV": "How far joining raises the film's levels against the substrate's, from where a common vacuum level puts them."}, "search": ["the learned potential PET-MAD, with D3's dispersion, relaxed 32 placings, and has a work of separation of 0.96 J/m² for this one", "Li₂ZrF₆ ends, before relaxing and in one cell of its face, in LiF₂, ZrF₂ at 1.4 Å, LiF₂ at 2.8 Å", "Si₂CN₄ ends, before relaxing and in one cell of its face, in SiN, CN₂ at 0.7 Å, SiN at 1.3 Å, SiN at 2.8 Å"], "other_endings": [], "bonding": "shortest distance across 1.72 Å (Si–F, the film's atom first); contacts within 1.17 times their covalent radii and 0.7 Å of both atoms' shortest: Si–F 2.9 per nm² at 1.72 Å, N–Li 2.9 per nm² at 1.95–2.09 Å", "structure": {"cell_A": [[0.0, 4.905, 0.0], [-13.832, 0.0, 0.0], [0.0, 0.0, 53.76]], "symbols": "F F Li Zr F F Li F F F F Li Zr F F Li F F F F Li Zr F F Li F F F F Li Zr F F Li F F F F Li Zr F F Li F F F F Li Zr F F Li F F F F Li Zr F F Li F F F F Li Zr F F Li F F F F Li Zr F F Li F F F F Li Zr F F Li F F F F Li Zr F F Li F F F F Li Zr F F Li F F F F Li Zr F F Li F F F F Li Zr F F Li F F F F Li Zr F F Li F F N Si N C N Si N N Si N C N Si N N Si N C N Si N N Si N C N Si N N Si N C N Si N N Si N C N Si N N Si N C N Si N N Si N C N Si N N Si N C N Si N N Si N C N Si N N Si N C N Si N N Si N C N Si N N Si N C N Si N N Si N C N Si N", "substrate_atoms": 135, "positions_from_the_learned_potential_A": [[-8.0, 0.96, 7.33], [-5.84, 3.94, 7.33], [-9.22, 2.46, 7.5], [-6.92, 0.0, 8.72], [-5.68, 1.6, 8.75], [-8.15, 3.3, 8.76], [-9.22, 2.46, 10.22], [-5.74, 4.09, 10.17], [-8.1, 0.81, 10.17], [-8.1, 3.27, 11.61], [-5.73, 1.64, 11.61], [-9.22, 4.91, 11.61], [-6.92, 2.45, 13.04], [-5.73, 4.09, 13.04], [-8.11, 0.82, 13.04], [-9.22, 0.0, 14.45], [-5.73, 1.63, 14.45], [-8.11, 3.27, 14.45], [-8.11, 0.82, 15.87], [-5.73, 4.09, 15.87], [-9.22, 2.45, 15.87], [-6.92, 4.91, 17.29], [-5.73, 1.64, 17.29], [-8.11, 3.27, 17.29], [-9.22, 2.45, 18.7], [-5.73, 4.09, 18.7], [-8.11, 0.82, 18.7], [-8.11, 3.27, 20.12], [-5.73, 1.63, 20.12], [-9.22, 4.91, 20.12], [-6.92, 2.45, 21.53], [-5.73, 4.09, 21.53], [-8.11, 0.82, 21.53], [-9.23, 0.02, 22.93], [-5.72, 1.64, 22.96], [-8.11, 3.28, 22.96], [-8.15, 0.89, 24.31], [-5.71, 4.11, 24.33], [-9.2, 2.48, 24.43], [-6.93, 0.07, 25.71], [-5.67, 1.69, 25.78], [-8.18, 3.41, 25.83], [-9.21, 2.06, 27.61], [-5.77, 4.21, 27.12], [-7.84, 1.0, 27.2], [-3.39, 0.96, 7.33], [-1.23, 3.94, 7.33], [-4.61, 2.46, 7.5], [-2.31, 0.0, 8.72], [-1.07, 1.6, 8.75], [-3.54, 3.3, 8.76], [-4.61, 2.46, 10.22], [-1.13, 4.09, 10.17], [-3.49, 0.81, 10.17], [-3.49, 3.27, 11.61], [-1.12, 1.64, 11.61], [-4.61, 4.91, 11.61], [-2.31, 2.45, 13.04], [-1.11, 4.09, 13.04], [-3.5, 0.82, 13.04], [-4.61, 0.0, 14.45], [-1.11, 1.63, 14.45], [-3.5, 3.27, 14.45], [-3.5, 0.82, 15.87], [-1.11, 4.09, 15.87], [-4.61, 2.45, 15.87], [-2.31, 4.91, 17.29], [-1.11, 1.64, 17.29], [-3.5, 3.27, 17.29], [-4.61, 2.45, 18.7], [-1.11, 4.09, 18.7], [-3.5, 0.82, 18.7], [-3.5, 3.27, 20.12], [-1.11, 1.63, 20.12], [-4.61, 4.91, 20.12], [-2.31, 2.45, 21.53], [-1.11, 4.09, 21.53], [-3.5, 0.82, 21.53], [-4.62, 4.9, 22.93], [-1.11, 1.63, 22.98], [-3.45, 3.27, 22.98], [-3.49, 0.79, 24.49], [-1.08, 4.08, 24.42], [-4.63, 2.46, 24.34], [-2.27, 4.82, 25.82], [-1.17, 1.61, 25.82], [-3.51, 3.26, 25.78], [-4.77, 2.75, 27.13], [-1.14, 3.97, 27.2], [-3.31, 0.87, 27.53], [-12.61, 0.96, 7.33], [-10.45, 3.94, 7.33], [-0.0, 2.46, 7.5], [-11.53, 0.0, 8.72], [-10.29, 1.6, 8.75], [-12.76, 3.3, 8.76], [-0.0, 2.46, 10.22], [-10.35, 4.09, 10.17], [-12.71, 0.81, 10.17], [-12.71, 3.27, 11.61], [-10.34, 1.64, 11.61], [-0.0, 4.91, 11.61], [-11.53, 2.45, 13.04], [-10.34, 4.09, 13.04], [-12.72, 0.82, 13.04], [0.0, 0.0, 14.45], [-10.34, 1.63, 14.45], [-12.72, 3.27, 14.45], [-12.72, 0.82, 15.87], [-10.34, 4.09, 15.87], [0.0, 2.45, 15.87], [-11.53, 4.91, 17.29], [-10.34, 1.64, 17.29], [-12.72, 3.27, 17.29], [0.0, 2.45, 18.7], [-10.34, 4.09, 18.7], [-12.72, 0.82, 18.7], [-12.72, 3.27, 20.12], [-10.34, 1.63, 20.12], [0.0, 4.91, 20.12], [-11.53, 2.45, 21.53], [-10.34, 4.09, 21.53], [-12.72, 0.82, 21.53], [-13.82, 4.9, 22.89], [-10.39, 1.64, 23.0], [-12.72, 3.26, 22.98], [-12.69, 0.77, 24.44], [-10.38, 4.05, 24.49], [-13.82, 2.43, 24.36], [-11.56, 4.9, 25.87], [-10.25, 1.5, 25.92], [-12.69, 3.22, 25.9], [-0.11, 2.38, 27.18], [-10.53, 3.71, 27.54], [-12.8, 0.82, 27.17], [-11.29, 3.33, 46.43], [-11.62, 1.83, 45.96], [-13.1, 1.08, 46.08], [-0.47, 1.34, 46.03], [-8.56, 3.95, 45.99], [-10.19, 4.07, 45.43], [-10.47, 0.86, 45.15], [-10.21, 3.33, 43.83], [-9.85, 1.64, 43.71], [-8.18, 1.37, 43.55], [-0.11, 3.9, 43.21], [-12.79, 3.92, 42.89], [-11.12, 4.1, 42.58], [-10.72, 0.87, 42.42], [-10.7, 3.32, 41.1], [-11.08, 1.65, 40.93], [-12.73, 1.61, 40.57], [-0.07, 1.42, 40.39], [-8.15, 3.62, 40.2], [-9.76, 4.07, 39.86], [-10.14, 0.84, 39.71], [-10.14, 3.3, 38.35], [-9.76, 1.62, 38.2], [-8.15, 1.17, 37.87], [-0.07, 3.87, 37.69], [-12.73, 4.05, 37.5], [-11.08, 4.11, 37.13], [-10.7, 0.87, 36.97], [-10.7, 3.32, 35.65], [-11.08, 1.65, 35.48], [-12.73, 1.61, 35.12], [-0.07, 1.42, 34.94], [-8.15, 3.62, 34.75], [-9.76, 4.07, 34.41], [-10.14, 0.84, 34.26], [-10.18, 3.34, 32.91], [-9.86, 1.65, 32.75], [-8.28, 1.35, 32.25], [-0.18, 3.84, 32.25], [-12.82, 3.88, 32.3], [-11.23, 4.15, 31.78], [-10.93, 0.93, 31.63], [-10.94, 3.41, 30.23], [-11.26, 1.71, 30.1], [-12.98, 1.56, 29.96], [-0.29, 1.53, 29.59], [-8.42, 3.69, 29.04], [-10.01, 4.31, 29.08], [-10.35, 1.0, 28.91], [-4.38, 0.88, 46.43], [-4.7, 4.28, 45.96], [-6.19, 3.54, 46.08], [-7.38, 3.79, 46.03], [-1.64, 1.49, 45.99], [-3.27, 1.61, 45.43], [-3.56, 3.31, 45.15], [-3.3, 0.87, 43.83], [-2.93, 4.09, 43.71], [-1.27, 3.82, 43.55], [-7.03, 1.44, 43.21], [-5.87, 1.47, 42.89], [-4.2, 1.64, 42.58], [-3.81, 3.32, 42.42], [-3.79, 0.87, 41.1], [-4.16, 4.1, 40.93], [-5.82, 4.06, 40.57], [-6.99, 3.87, 40.39], [-1.24, 1.17, 40.2], [-2.85, 1.62, 39.86], [-3.22, 3.3, 39.71], [-3.23, 0.85, 38.35], [-2.84, 4.07, 38.2], [-1.24, 3.62, 37.87], [-6.98, 1.42, 37.69], [-5.82, 1.6, 37.5], [-4.17, 1.66, 37.13], [-3.78, 3.32, 36.97], [-3.79, 0.87, 35.65], [-4.16, 4.1, 35.48], [-5.82, 4.06, 35.12], [-6.99, 3.87, 34.94], [-1.24, 1.17, 34.75], [-2.85, 1.62, 34.41], [-3.22, 3.3, 34.26], [-3.27, 0.82, 32.92], [-2.97, 4.03, 32.71], [-1.38, 3.72, 32.21], [-7.08, 1.35, 32.22], [-5.88, 1.26, 32.2], [-4.28, 1.55, 31.73], [-4.01, 3.24, 31.59], [-3.95, 0.72, 30.22], [-4.45, 3.96, 30.05], [-6.2, 3.92, 29.97], [-7.3, 3.84, 29.51], [-1.4, 1.51, 29.11], [-3.1, 1.65, 29.05], [-3.76, 3.13, 28.79]], "relaxed_positions_A": [[-8.0, 0.96, 7.33], [-5.84, 3.94, 7.33], [-9.22, 2.46, 7.5], [-6.92, 0.0, 8.72], [-5.68, 1.6, 8.75], [-8.15, 3.3, 8.76], [-9.22, 2.46, 10.22], [-5.74, 4.09, 10.17], [-8.1, 0.81, 10.17], [-8.1, 3.27, 11.61], [-5.73, 1.64, 11.61], [-9.22, 4.91, 11.61], [-6.92, 2.45, 13.04], [-5.73, 4.09, 13.04], [-8.11, 0.82, 13.04], [-9.22, 0.0, 14.45], [-5.73, 1.63, 14.45], [-8.11, 3.27, 14.45], [-8.11, 0.82, 15.87], [-5.73, 4.09, 15.87], [-9.22, 2.45, 15.87], [-6.92, 4.91, 17.29], [-5.73, 1.64, 17.29], [-8.11, 3.27, 17.29], [-9.22, 2.45, 18.7], [-5.73, 4.09, 18.7], [-8.11, 0.82, 18.7], [-8.11, 3.27, 20.12], [-5.73, 1.63, 20.12], [-9.22, 4.91, 20.12], [-6.92, 2.45, 21.53], [-5.73, 4.09, 21.53], [-8.11, 0.82, 21.53], [-9.27, 0.03, 22.99], [-5.71, 1.64, 22.94], [-8.12, 3.29, 22.94], [-8.14, 0.91, 24.29], [-5.73, 4.11, 24.29], [-9.26, 2.52, 24.45], [-6.93, 0.07, 25.68], [-5.67, 1.69, 25.74], [-8.15, 3.39, 25.8], [-9.24, 1.99, 27.51], [-5.78, 4.21, 27.08], [-7.85, 0.97, 27.19], [-3.39, 0.96, 7.33], [-1.23, 3.94, 7.33], [-4.61, 2.46, 7.5], [-2.31, 0.0, 8.72], [-1.07, 1.6, 8.75], [-3.54, 3.3, 8.76], [-4.61, 2.46, 10.22], [-1.13, 4.09, 10.17], [-3.49, 0.81, 10.17], [-3.49, 3.27, 11.61], [-1.12, 1.64, 11.61], [-4.61, 4.91, 11.61], [-2.31, 2.45, 13.04], [-1.11, 4.09, 13.04], [-3.5, 0.82, 13.04], [-4.61, 0.0, 14.45], [-1.11, 1.63, 14.45], [-3.5, 3.27, 14.45], [-3.5, 0.82, 15.87], [-1.11, 4.09, 15.87], [-4.61, 2.45, 15.87], [-2.31, 4.91, 17.29], [-1.11, 1.64, 17.29], [-3.5, 3.27, 17.29], [-4.61, 2.45, 18.7], [-1.11, 4.09, 18.7], [-3.5, 0.82, 18.7], [-3.5, 3.27, 20.12], [-1.11, 1.63, 20.12], [-4.61, 4.91, 20.12], [-2.31, 2.45, 21.53], [-1.11, 4.09, 21.53], [-3.5, 0.82, 21.53], [-4.61, 4.91, 22.94], [-1.1, 1.64, 22.96], [-3.47, 3.28, 22.96], [-3.5, 0.81, 24.42], [-1.06, 4.1, 24.38], [-4.63, 2.47, 24.33], [-2.26, 4.84, 25.76], [-1.23, 1.67, 25.76], [-3.53, 3.3, 25.72], [-4.77, 2.75, 27.06], [-1.2, 4.02, 27.19], [-3.35, 0.86, 27.45], [-12.61, 0.96, 7.33], [-10.45, 3.94, 7.33], [-0.0, 2.46, 7.5], [-11.53, 0.0, 8.72], [-10.29, 1.6, 8.75], [-12.76, 3.3, 8.76], [-0.0, 2.46, 10.22], [-10.35, 4.09, 10.17], [-12.71, 0.81, 10.17], [-12.71, 3.27, 11.61], [-10.34, 1.64, 11.61], [-0.0, 4.91, 11.61], [-11.53, 2.45, 13.04], [-10.34, 4.09, 13.04], [-12.72, 0.82, 13.04], [0.0, 0.0, 14.45], [-10.34, 1.63, 14.45], [-12.72, 3.27, 14.45], [-12.72, 0.82, 15.87], [-10.34, 4.09, 15.87], [0.0, 2.45, 15.87], [-11.53, 4.91, 17.29], [-10.34, 1.64, 17.29], [-12.72, 3.27, 17.29], [0.0, 2.45, 18.7], [-10.34, 4.09, 18.7], [-12.72, 0.82, 18.7], [-12.72, 3.27, 20.12], [-10.34, 1.63, 20.12], [0.0, 4.91, 20.12], [-11.53, 2.45, 21.53], [-10.34, 4.09, 21.53], [-12.72, 0.82, 21.53], [-13.77, 4.91, 22.96], [-10.37, 1.66, 22.97], [-12.7, 3.26, 22.97], [-12.63, 0.81, 24.55], [-10.43, 4.11, 24.62], [-13.72, 2.45, 24.42], [-11.54, 4.99, 26.09], [-10.22, 1.56, 25.85], [-12.71, 3.32, 25.98], [-0.23, 2.44, 27.18], [-10.48, 3.52, 27.48], [-12.98, 0.92, 27.15], [-11.24, 3.24, 46.31], [-11.57, 1.74, 45.85], [-13.05, 0.99, 45.96], [-0.42, 1.25, 45.91], [-8.51, 3.86, 45.87], [-10.14, 3.98, 45.31], [-10.42, 0.77, 45.04], [-10.16, 3.24, 43.71], [-9.8, 1.55, 43.59], [-8.13, 1.28, 43.44], [-0.06, 3.81, 43.1], [-12.74, 3.83, 42.77], [-11.07, 4.01, 42.46], [-10.67, 0.78, 42.31], [-10.65, 3.23, 40.98], [-11.03, 1.56, 40.81], [-12.68, 1.52, 40.45], [-0.02, 1.33, 40.27], [-8.1, 3.53, 40.08], [-9.71, 3.98, 39.75], [-10.09, 0.76, 39.6], [-10.09, 3.21, 38.23], [-9.71, 1.53, 38.09], [-8.1, 1.08, 37.76], [-0.02, 3.78, 37.58], [-12.68, 3.97, 37.38], [-11.03, 4.02, 37.02], [-10.65, 0.78, 36.86], [-10.65, 3.23, 35.54], [-11.03, 1.56, 35.36], [-12.68, 1.52, 35.01], [-0.02, 1.33, 34.83], [-8.1, 3.53, 34.64], [-9.71, 3.98, 34.3], [-10.09, 0.76, 34.15], [-10.14, 3.24, 32.79], [-9.82, 1.54, 32.62], [-8.24, 1.24, 32.1], [-0.15, 3.76, 32.17], [-12.78, 3.8, 32.25], [-11.21, 4.03, 31.68], [-10.85, 0.8, 31.46], [-10.98, 3.28, 30.12], [-11.33, 1.58, 29.98], [-13.04, 1.4, 29.96], [-0.33, 1.45, 29.54], [-8.45, 3.68, 29.03], [-10.06, 4.2, 29.0], [-10.56, 0.84, 28.66], [-4.33, 0.79, 46.31], [-4.65, 4.19, 45.85], [-6.14, 3.45, 45.96], [-7.33, 3.7, 45.91], [-1.59, 1.41, 45.87], [-3.22, 1.53, 45.31], [-3.51, 3.22, 45.04], [-3.25, 0.78, 43.71], [-2.88, 4.0, 43.59], [-1.22, 3.73, 43.44], [-6.98, 1.36, 43.1], [-5.82, 1.38, 42.77], [-4.15, 1.55, 42.46], [-3.76, 3.23, 42.31], [-3.74, 0.78, 40.98], [-4.11, 4.02, 40.81], [-5.77, 3.97, 40.45], [-6.94, 3.78, 40.27], [-1.19, 1.08, 40.08], [-2.79, 1.53, 39.75], [-3.17, 3.21, 39.6], [-3.18, 0.76, 38.23], [-2.79, 3.98, 38.09], [-1.19, 3.53, 37.76], [-6.93, 1.33, 37.58], [-5.77, 1.51, 37.38], [-4.11, 1.57, 37.02], [-3.73, 3.24, 36.86], [-3.74, 0.78, 35.54], [-4.11, 4.02, 35.36], [-5.77, 3.97, 35.01], [-6.94, 3.78, 34.83], [-1.19, 1.08, 34.64], [-2.79, 1.53, 34.3], [-3.17, 3.21, 34.15], [-3.21, 0.75, 32.8], [-2.93, 3.96, 32.61], [-1.34, 3.64, 32.08], [-7.04, 1.26, 32.14], [-5.84, 1.2, 32.16], [-4.26, 1.5, 31.65], [-3.99, 3.19, 31.49], [-3.96, 0.68, 30.13], [-4.45, 3.93, 29.97], [-6.2, 3.87, 29.92], [-7.31, 3.81, 29.48], [-1.43, 1.51, 29.02], [-3.13, 1.63, 28.97], [-3.77, 3.11, 28.7]], "largest_force_eV_per_A": 0.052}, "run_times": ["structure search with the learned potential PET-MAD and D3 (233 atoms): 813 s on 16 vCPUs (AMD EPYC).", "r²SCAN+rVV10 potentials and edges of a bulk crystal in our DFT code, 2 runs (9 to 14 atoms): 5 to 6 s each on 16 vCPUs (AMD EPYC).", "HSE06 band edges of a bulk crystal in our DFT code, 2 runs (9 to 14 atoms): 6 to 16 s each on 16 vCPUs (AMD EPYC).", "r²SCAN+rVV10 relaxation of a slab in our DFT code, 3 runs (98 to 233 atoms): 69 to 1,131 s each on 16 vCPUs (AMD EPYC, Intel Xeon).", "r²SCAN+rVV10 single point of a slab in our DFT code, 3 runs (98 to 233 atoms): 37 to 177 s each on 16 vCPUs (Intel Xeon)."]}